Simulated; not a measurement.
{"formula": "Fr2AgCuF6", "space_group": "I4/mmm", "property": "orbital make-up of the electronic states", "method": {"name": "r²SCAN, with Löwdin's projections of the states", "program": "our DFT code", "known_error": "In our tests on 61 crystals, our DFT code and VASP agreed within 0.05 eV on a centre and 1 point on a share nine times in ten, but another choice of orbitals often changes a share by 10 to 60% of itself, and typically moves a centre by 0.1 eV, or by 0.3 for an early metal's d and 0.7 for a metal's p."}, "notes": ["Our DFT code projects the states on free atoms' orbitals, made orthogonal by Löwdin's method, and our own script averages over energy, so counts and shares are approximate.", "A shell's centre is the mean energy of the middle 80% of its filled states, over all its element's atoms, and its marks are the means around their 10% and 90% points. Its count includes its share of the bonds, so a formally empty shell has one too.", "What a shell has below the lowest energy that is counted, as in the 2s bands of N, O and F, is left out, so its count can be short.", "Energies are from the valence-band top, and states are counted down to −12 eV. A shell may have gaps between its marks, so its centre is a mean and needn't be a level. Weight in a distant band can pull a mark far out, and the centre too.", "The shares of the highest filled and the lowest empty state are means over any states that are degenerate with them. Those within 0.3 eV can differ, since a flatter band nearby can outweigh that state.", "The rest of the states lies in shells that aren't named, such as most elements' outer s, or in no orbital, as between the atoms. Most metals' empty p shells aren't projected on, so their neighbours' counts and shares take in part of that weight.", "The values leave out spin–orbit coupling.", "The remaining notes are on the crystal's structure and ground state.", "Nearly all the compounds of Fr from which the hull is built are copies of like elements' compounds, so a missing competing phase is likelier than usual.", "r²SCAN can choose the wrong magnetic order, or give one to a crystal that really has none."], "caution": "The crystal's structure or ground state is in some doubt; see the notes after the results.", "structure": {"cell": {"a": 6.299, "c": 8.596}, "sites": [["Fr", "4d", 0, 0.5, 0.25], ["Ag", "2a", 0, 0, 0], ["Cu", "2b", 0, 0, 0.5], ["F", "4e", 0, 0, 0.2715], ["F", "8h", 0.2832, 0.2832, 0]], "relaxed_in": "r²SCAN", "starting_structure": "a guess, made by putting other elements into another crystal's structure, with its cell estimated from like compounds, by learned potentials and a fit to DFT's volumes"}, "values": {"filled_shells": {"Ag 4d": {"electrons_per_atom": 9.8, "centre_eV": -1.28, "lower_mark_eV": -3.0, "upper_mark_eV": -0.4}, "Cu 3d": {"electrons_per_atom": 8.8, "centre_eV": -3.54, "lower_mark_eV": -5.7, "upper_mark_eV": -1.4}, "F 2p": {"electrons_per_atom": 5.7, "centre_eV": -2.75, "lower_mark_eV": -5.0, "upper_mark_eV": -1.3}}, "shares_within_0.3_eV_of_the_valence_band_top_percent": {"Ag 4d": 55, "F 2p": 34, "Cu 3d": 9, "the rest": 3}, "shares_within_0.3_eV_of_the_conduction_band_bottom_percent": {"Cu 3d": 53, "F 2p": 36, "Ag 4d": 7, "the rest": 4}, "shares_of_the_highest_filled_state_percent": {"Ag 4d": 58, "F 2p": 36, "Cu 3d": 5, "the rest": 1}, "shares_of_the_lowest_empty_state_percent": {"Cu 3d": 62, "F 2p": 35, "the rest": 3}}, "ground_state": {"method": "r²SCAN", "program": "our DFT code", "energy_above_hull_meV_per_atom": 0, "magnetic_order": "antiferromagnetic"}, "notes_on_the_results": {"notes": ["The remaining notes are on the crystal's structure and ground state.", "Without a U, the gap in r²SCAN of a compound with moments on an open d shell can be several times too narrow."]}, "run_times": {"this_property": ["Our DFT code, r²SCAN single point with density of states (20 atoms, 100 k-points, 567-point k-mesh for the density of states, spin-polarised): 46 s on 16 vCPUs (Intel Xeon)."]}}